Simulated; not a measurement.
{"series": "Thermal ALD from Ti(C6H6)2 and AlH3(N(CH3)3)", "what_changes": "the film or its face", "about": "These values are gathered from the members' own records, and the series may have further members that aren't given here. A pair of members is compared in the methods that have both. The methods disagree on it if two put it in opposite orders, each by more than any stated margin, and it's otherwise too close to tell if one is within that margin. Signs are counted likewise. A percentage is null where the mean size is within the margin. Agreement between methods doesn't show that they're right.", "quantities": [{"quantity": "the lowest temperature at which one dose of the precursor by itself leaves a C atom a nm² in broken ligands, in K", "methods_and_checks": ["Our own mean-field simulations of thermal ALD on one face of the film, every 25 °C from 50 to 650 °C, with rate constants from plane-wave DFT: rev-vdW-DF2's structures and vibrations, and each functional's single points. Doses are 10 Pa of the precursor for 2 s and 100 Pa of each co-reactant for 10 s. optB88-vdW is close kin to rev-vdW-DF2, and RPBE has no dispersion, which can give a molecule a false barrier to landing. The model has only the film's own surface and buries free carbon only where a quantity says so, so it can miss the decomposition that ends a real window. It assumes that by-products never return, so that an uphill cycle can run, that a dose of Si or B limits itself, and that just one layer of a compound film can react in a cycle, and mixes freely. It also assumes that H and a co-reactant's own species don't crowd the precursor's, though in DFT's layers they do. Many windows rest on that, so a note gives rev-vdW-DF2's value with shared crowding where it differs. Each cycle has its own list of steps, whose choice can change a carbon-bearing precursor's growth hundreds of times, and decide whether there is any. A full layer can jam, since a step's products need their whole size in it, which can give a false lack of growth. Growth can be very sensitive to those sizes: making one residue 7% smaller cut one cycle's a hundredfold, and giving fragments that differ only in H their own sizes, in place of one, moved some onsets by over 200 K, in several functionals alike. Growth counts as the film's where it's near its composition, the precursor doesn't go on depositing with its residues, and no one foreign solid stays favoured, with over one atom a nm² of its foreign elements on the face, through all the doses (in unlimited growth, the precursor's) of the last cycle, or of most of the last ones where they swing. One usually is after some dose, so a real film may be impure. Growth doesn't count as self-limited where a longer dose of the precursor, or of a co-reactant with Al or Zn, was found to raise the deposit steeply, to several layers. All four functionals put every checked deposition from a halide, a carbonyl or RuO4 too far uphill, by about half of its enthalpy's mean size, so a lack of growth, or etching, may be false even where they agree. This model missed our pass mark against published processes (70% of each outcome right, and temperatures within 50 K, better than guessing their median and 75% in order). So did an earlier version, whose cases guided its changes. It ran at its own doses, on flat faces, and is fitted to no case, but wasn't built blind to any. Growth counted, self-limited or not, at any temperature that the paper tried, unless one foreign solid stayed favoured. The figures are rev-vdW-DF2's. Its new cases are too few for a pass. Of 6 processes that grew the metal, it grew it in 3, but all of those are just old cases with one more dose. In 6 that grew an oxide or a nitride, it grew no metal, but nothing else either. For 7 precursors, its temperatures of decomposition were a mean 219 K from the published ones (42% of the absolute temperature; +162 K with its sign), or 120 K (23%; +40 K) if their carbon can become graphite, against 85 K for guessing their median. Many of the published ones are only upper bounds, and one is disputed. On the old cases, which are no test of the changes, it grew the metal in 19 of the 24 that did (RPBE in 4, and rev-vdW-DF2 in 2 if every adsorbate crowds every other), and wrongly in 3 of the 11 that didn't. It was off by 78 K (16%; +58 K) in 18 lowest reported temperatures of growth, against 47 K for guessing, and by 267 K (50%; +255 K) in 8 of decomposition, or 126 K (24%; +37 K) with graphite, against 86 K. Temperatures outside 50 to 650 °C count as those ends, and without graphite 9 of the 15 precursors didn't decompose below 650 °C. Most of the processes that grew the metal burn the ligands of Ru, Rh or Ir, and none confirms the model's growth from a chloride, or of a silicide or an aluminide. The model also missed our pass mark on published processes for Co, Cu, Ni, Pt, W and four nitrides, with no silicide or aluminide among them. They were listed beforehand, but the model was then changed after runs on closely related cycles, and a few weren't calculated. In rev-vdW-DF2 it grew the metal in 13 of 15 that did (7 if every adsorbate crowds every other, and 4 in RPBE), though two of those were only a Cu precursor's own decomposition. The count stayed at 13 until more of nitrogen's steps were added, which made it 14, but that came after these results had been seen, so the gain is no test. It grew the metal in just 2 of 12 more that had been set aside as poorer tests. It grew a conducting nitride in 2 of 10 that did, and only from 450 °C. Of 28 that gave an oxide, another nitride or nothing, it wrongly grew the conductor in 11 (4 with that crowding), and nothing in 14. With O₂ or O₃ as the only co-reactant, all 12 processes of Co, Cu, Ni and W really gave oxides, but it gave the metal in 7. It was off by a mean 122 K (23% of the absolute temperature; +89 K with its sign) in 11 lowest reported temperatures of growth, most of all on the nitrides, against 79 K for guessing their median. In 11 temperatures of decomposition, many only bounds and none on Cu or Ni, it was off by 264 K (51%; +264 K), or 135 K (26%; +84 K) with graphite, against 66 K. Those figures count as 650 °C the 2 that didn't grow below that, and the 7 that didn't decompose (1 with graphite)."], "members": [{"member": "Al₃Ti(110)", "note": "None up to 923 K in RPBE. Perhaps lower in rev-vdW-DF2, r²SCAN+rVV10 and optB88-vdW. The precursor's carbon has no sink in the model's main runs, so any that stays shuts the face, and limits the growth by assumption. A lack of deposition by the precursor alone, or a window's upper end, is therefore no sign that it's stable. Only bare C atoms and chains become graphite, so any other fragments can jam the face, and delay that by over 100 K.", "rev-vdW-DF2": 323.0, "r²SCAN+rVV10": 323.0, "optB88-vdW": 323.0}, {"member": "γ-TiAl(110)", "note": "None up to 923 K in RPBE. Perhaps lower in rev-vdW-DF2, r²SCAN+rVV10 and optB88-vdW. The precursor's carbon has no sink in the model's main runs, so any that stays shuts the face, and limits the growth by assumption. A lack of deposition by the precursor alone, or a window's upper end, is therefore no sign that it's stable. In the other limit, if its carbon can also become graphite with no barrier, which may be too easy, the precursor alone first goes on depositing at 325 °C in rev-vdW-DF2. Only bare C atoms and chains become graphite, so any other fragments can jam the face, and delay that by over 100 K. Near or below the simulated amounts of C*, DFT's layers rebuild the face or react, so their saturation is unsure, and a real face may go on reacting.", "rev-vdW-DF2": 323.0, "r²SCAN+rVV10": 323.0, "optB88-vdW": 323.0}], "agreement": {"margin": 25.0, "all methods": {"on_each_member's_sign": {"agree": 2, "disagree": 0}, "on_each_pair's_order": {"agree": 0, "disagree": 0, "too_close_to_tell": 1}}, "r²SCAN+rVV10 against rev-vdW-DF2": {"on_each_member's_sign": {"agree": 2, "disagree": 0}, "on_each_pair's_order": {"agree": 0, "disagree": 0, "too_close_to_tell": 1}, "mean_difference": 0.0, "mean_absolute_difference_as_percent_of_the_mean_size": 0.0, "mean_absolute_difference_in_changes_between_members_as_percent_of_their_mean_size": null}, "optB88-vdW against rev-vdW-DF2": {"on_each_member's_sign": {"agree": 2, "disagree": 0}, "on_each_pair's_order": {"agree": 0, "disagree": 0, "too_close_to_tell": 1}, "mean_difference": 0.0, "mean_absolute_difference_as_percent_of_the_mean_size": 0.0, "mean_absolute_difference_in_changes_between_members_as_percent_of_their_mean_size": null}}}, {"quantity": "the lowest temperature at which the precursor by itself goes on depositing if its carbon can also become graphite with no barrier, in K", "methods_and_checks": ["Our own mean-field simulations of thermal ALD on one face of the film, every 25 °C from 50 to 650 °C, with rate constants from plane-wave DFT: rev-vdW-DF2's structures and vibrations, and each functional's single points. Doses are 10 Pa of the precursor for 2 s and 100 Pa of each co-reactant for 10 s. optB88-vdW is close kin to rev-vdW-DF2, and RPBE has no dispersion, which can give a molecule a false barrier to landing. The model has only the film's own surface and buries free carbon only where a quantity says so, so it can miss the decomposition that ends a real window. It assumes that by-products never return, so that an uphill cycle can run, that a dose of Si or B limits itself, and that just one layer of a compound film can react in a cycle, and mixes freely. It also assumes that H and a co-reactant's own species don't crowd the precursor's, though in DFT's layers they do. Many windows rest on that, so a note gives rev-vdW-DF2's value with shared crowding where it differs. Each cycle has its own list of steps, whose choice can change a carbon-bearing precursor's growth hundreds of times, and decide whether there is any. A full layer can jam, since a step's products need their whole size in it, which can give a false lack of growth. Growth can be very sensitive to those sizes: making one residue 7% smaller cut one cycle's a hundredfold, and giving fragments that differ only in H their own sizes, in place of one, moved some onsets by over 200 K, in several functionals alike. Growth counts as the film's where it's near its composition, the precursor doesn't go on depositing with its residues, and no one foreign solid stays favoured, with over one atom a nm² of its foreign elements on the face, through all the doses (in unlimited growth, the precursor's) of the last cycle, or of most of the last ones where they swing. One usually is after some dose, so a real film may be impure. Growth doesn't count as self-limited where a longer dose of the precursor, or of a co-reactant with Al or Zn, was found to raise the deposit steeply, to several layers. All four functionals put every checked deposition from a halide, a carbonyl or RuO4 too far uphill, by about half of its enthalpy's mean size, so a lack of growth, or etching, may be false even where they agree. This model missed our pass mark against published processes (70% of each outcome right, and temperatures within 50 K, better than guessing their median and 75% in order). So did an earlier version, whose cases guided its changes. It ran at its own doses, on flat faces, and is fitted to no case, but wasn't built blind to any. Growth counted, self-limited or not, at any temperature that the paper tried, unless one foreign solid stayed favoured. The figures are rev-vdW-DF2's. Its new cases are too few for a pass. Of 6 processes that grew the metal, it grew it in 3, but all of those are just old cases with one more dose. In 6 that grew an oxide or a nitride, it grew no metal, but nothing else either. For 7 precursors, its temperatures of decomposition were a mean 219 K from the published ones (42% of the absolute temperature; +162 K with its sign), or 120 K (23%; +40 K) if their carbon can become graphite, against 85 K for guessing their median. Many of the published ones are only upper bounds, and one is disputed. On the old cases, which are no test of the changes, it grew the metal in 19 of the 24 that did (RPBE in 4, and rev-vdW-DF2 in 2 if every adsorbate crowds every other), and wrongly in 3 of the 11 that didn't. It was off by 78 K (16%; +58 K) in 18 lowest reported temperatures of growth, against 47 K for guessing, and by 267 K (50%; +255 K) in 8 of decomposition, or 126 K (24%; +37 K) with graphite, against 86 K. Temperatures outside 50 to 650 °C count as those ends, and without graphite 9 of the 15 precursors didn't decompose below 650 °C. Most of the processes that grew the metal burn the ligands of Ru, Rh or Ir, and none confirms the model's growth from a chloride, or of a silicide or an aluminide. The model also missed our pass mark on published processes for Co, Cu, Ni, Pt, W and four nitrides, with no silicide or aluminide among them. They were listed beforehand, but the model was then changed after runs on closely related cycles, and a few weren't calculated. In rev-vdW-DF2 it grew the metal in 13 of 15 that did (7 if every adsorbate crowds every other, and 4 in RPBE), though two of those were only a Cu precursor's own decomposition. The count stayed at 13 until more of nitrogen's steps were added, which made it 14, but that came after these results had been seen, so the gain is no test. It grew the metal in just 2 of 12 more that had been set aside as poorer tests. It grew a conducting nitride in 2 of 10 that did, and only from 450 °C. Of 28 that gave an oxide, another nitride or nothing, it wrongly grew the conductor in 11 (4 with that crowding), and nothing in 14. With O₂ or O₃ as the only co-reactant, all 12 processes of Co, Cu, Ni and W really gave oxides, but it gave the metal in 7. It was off by a mean 122 K (23% of the absolute temperature; +89 K with its sign) in 11 lowest reported temperatures of growth, most of all on the nitrides, against 79 K for guessing their median. In 11 temperatures of decomposition, many only bounds and none on Cu or Ni, it was off by 264 K (51%; +264 K), or 135 K (26%; +84 K) with graphite, against 66 K. Those figures count as 650 °C the 2 that didn't grow below that, and the 7 that didn't decompose (1 with graphite)."], "members": [{"member": "Al₃Ti(110)", "note": "No temperature can be given in RPBE. The precursor's carbon has no sink in the model's main runs, so any that stays shuts the face, and limits the growth by assumption. A lack of deposition by the precursor alone, or a window's upper end, is therefore no sign that it's stable. Only bare C atoms and chains become graphite, so any other fragments can jam the face, and delay that by over 100 K."}, {"member": "γ-TiAl(110)", "note": "No temperature can be given in RPBE. The precursor's carbon has no sink in the model's main runs, so any that stays shuts the face, and limits the growth by assumption. A lack of deposition by the precursor alone, or a window's upper end, is therefore no sign that it's stable. In the other limit, if its carbon can also become graphite with no barrier, which may be too easy, the precursor alone first goes on depositing at 325 °C in rev-vdW-DF2. Only bare C atoms and chains become graphite, so any other fragments can jam the face, and delay that by over 100 K. Near or below the simulated amounts of C*, DFT's layers rebuild the face or react, so their saturation is unsure, and a real face may go on reacting.", "rev-vdW-DF2": 598.0, "optB88-vdW": 598.0}]}, {"quantity": "the width of the film's window of self-limited growth up to 400 °C, in K (25 for each temperature in it)", "methods_and_checks": ["Our own mean-field simulations of thermal ALD on one face of the film, every 25 °C from 50 to 650 °C, with rate constants from plane-wave DFT: rev-vdW-DF2's structures and vibrations, and each functional's single points. Doses are 10 Pa of the precursor for 2 s and 100 Pa of each co-reactant for 10 s. optB88-vdW is close kin to rev-vdW-DF2, and RPBE has no dispersion, which can give a molecule a false barrier to landing. The model has only the film's own surface and buries free carbon only where a quantity says so, so it can miss the decomposition that ends a real window. It assumes that by-products never return, so that an uphill cycle can run, that a dose of Si or B limits itself, and that just one layer of a compound film can react in a cycle, and mixes freely. It also assumes that H and a co-reactant's own species don't crowd the precursor's, though in DFT's layers they do. Many windows rest on that, so a note gives rev-vdW-DF2's value with shared crowding where it differs. Each cycle has its own list of steps, whose choice can change a carbon-bearing precursor's growth hundreds of times, and decide whether there is any. A full layer can jam, since a step's products need their whole size in it, which can give a false lack of growth. Growth can be very sensitive to those sizes: making one residue 7% smaller cut one cycle's a hundredfold, and giving fragments that differ only in H their own sizes, in place of one, moved some onsets by over 200 K, in several functionals alike. Growth counts as the film's where it's near its composition, the precursor doesn't go on depositing with its residues, and no one foreign solid stays favoured, with over one atom a nm² of its foreign elements on the face, through all the doses (in unlimited growth, the precursor's) of the last cycle, or of most of the last ones where they swing. One usually is after some dose, so a real film may be impure. Growth doesn't count as self-limited where a longer dose of the precursor, or of a co-reactant with Al or Zn, was found to raise the deposit steeply, to several layers. All four functionals put every checked deposition from a halide, a carbonyl or RuO4 too far uphill, by about half of its enthalpy's mean size, so a lack of growth, or etching, may be false even where they agree. This model missed our pass mark against published processes (70% of each outcome right, and temperatures within 50 K, better than guessing their median and 75% in order). So did an earlier version, whose cases guided its changes. It ran at its own doses, on flat faces, and is fitted to no case, but wasn't built blind to any. Growth counted, self-limited or not, at any temperature that the paper tried, unless one foreign solid stayed favoured. The figures are rev-vdW-DF2's. Its new cases are too few for a pass. Of 6 processes that grew the metal, it grew it in 3, but all of those are just old cases with one more dose. In 6 that grew an oxide or a nitride, it grew no metal, but nothing else either. For 7 precursors, its temperatures of decomposition were a mean 219 K from the published ones (42% of the absolute temperature; +162 K with its sign), or 120 K (23%; +40 K) if their carbon can become graphite, against 85 K for guessing their median. Many of the published ones are only upper bounds, and one is disputed. On the old cases, which are no test of the changes, it grew the metal in 19 of the 24 that did (RPBE in 4, and rev-vdW-DF2 in 2 if every adsorbate crowds every other), and wrongly in 3 of the 11 that didn't. It was off by 78 K (16%; +58 K) in 18 lowest reported temperatures of growth, against 47 K for guessing, and by 267 K (50%; +255 K) in 8 of decomposition, or 126 K (24%; +37 K) with graphite, against 86 K. Temperatures outside 50 to 650 °C count as those ends, and without graphite 9 of the 15 precursors didn't decompose below 650 °C. Most of the processes that grew the metal burn the ligands of Ru, Rh or Ir, and none confirms the model's growth from a chloride, or of a silicide or an aluminide. The model also missed our pass mark on published processes for Co, Cu, Ni, Pt, W and four nitrides, with no silicide or aluminide among them. They were listed beforehand, but the model was then changed after runs on closely related cycles, and a few weren't calculated. In rev-vdW-DF2 it grew the metal in 13 of 15 that did (7 if every adsorbate crowds every other, and 4 in RPBE), though two of those were only a Cu precursor's own decomposition. The count stayed at 13 until more of nitrogen's steps were added, which made it 14, but that came after these results had been seen, so the gain is no test. It grew the metal in just 2 of 12 more that had been set aside as poorer tests. It grew a conducting nitride in 2 of 10 that did, and only from 450 °C. Of 28 that gave an oxide, another nitride or nothing, it wrongly grew the conductor in 11 (4 with that crowding), and nothing in 14. With O₂ or O₃ as the only co-reactant, all 12 processes of Co, Cu, Ni and W really gave oxides, but it gave the metal in 7. It was off by a mean 122 K (23% of the absolute temperature; +89 K with its sign) in 11 lowest reported temperatures of growth, most of all on the nitrides, against 79 K for guessing their median. In 11 temperatures of decomposition, many only bounds and none on Cu or Ni, it was off by 264 K (51%; +264 K), or 135 K (26%; +84 K) with graphite, against 66 K. Those figures count as 650 °C the 2 that didn't grow below that, and the 7 that didn't decompose (1 with graphite)."], "members": [{"member": "Al₃Ti(110)", "note": "The precursor's carbon has no sink in the model's main runs, so any that stays shuts the face, and limits the growth by assumption. A lack of deposition by the precursor alone, or a window's upper end, is therefore no sign that it's stable. Only bare C atoms and chains become graphite, so any other fragments can jam the face, and delay that by over 100 K.", "rev-vdW-DF2": 0.0, "r²SCAN+rVV10": 0.0, "optB88-vdW": 0.0, "RPBE": 0.0}, {"member": "γ-TiAl(110)", "note": "The precursor's carbon has no sink in the model's main runs, so any that stays shuts the face, and limits the growth by assumption. A lack of deposition by the precursor alone, or a window's upper end, is therefore no sign that it's stable. In the other limit, if its carbon can also become graphite with no barrier, which may be too easy, the precursor alone first goes on depositing at 325 °C in rev-vdW-DF2. Only bare C atoms and chains become graphite, so any other fragments can jam the face, and delay that by over 100 K. No calculated solid limits how fast AlH3 can leave, so that volatility is assumed. Near or below the simulated amounts of C*, DFT's layers rebuild the face or react, so their saturation is unsure, and a real face may go on reacting.", "rev-vdW-DF2": 0.0, "r²SCAN+rVV10": 0.0, "optB88-vdW": 0.0, "RPBE": 0.0}], "agreement": {"margin": 25.0, "all methods but RPBE": {"on_each_member's_sign": {"agree": 0, "disagree": 0, "too_close_to_tell": 2}, "on_each_pair's_order": {"agree": 0, "disagree": 0, "too_close_to_tell": 1}}, "all methods": {"on_each_member's_sign": {"agree": 0, "disagree": 0, "too_close_to_tell": 2}, "on_each_pair's_order": {"agree": 0, "disagree": 0, "too_close_to_tell": 1}}, "r²SCAN+rVV10 against rev-vdW-DF2": {"on_each_member's_sign": {"agree": 0, "disagree": 0, "too_close_to_tell": 2}, "on_each_pair's_order": {"agree": 0, "disagree": 0, "too_close_to_tell": 1}, "mean_difference": 0.0, "mean_absolute_difference_as_percent_of_the_mean_size": null, "mean_absolute_difference_in_changes_between_members_as_percent_of_their_mean_size": null}, "optB88-vdW against rev-vdW-DF2": {"on_each_member's_sign": {"agree": 0, "disagree": 0, "too_close_to_tell": 2}, "on_each_pair's_order": {"agree": 0, "disagree": 0, "too_close_to_tell": 1}, "mean_difference": 0.0, "mean_absolute_difference_as_percent_of_the_mean_size": null, "mean_absolute_difference_in_changes_between_members_as_percent_of_their_mean_size": null}, "RPBE against rev-vdW-DF2": {"on_each_member's_sign": {"agree": 0, "disagree": 0, "too_close_to_tell": 2}, "on_each_pair's_order": {"agree": 0, "disagree": 0, "too_close_to_tell": 1}, "mean_difference": 0.0, "mean_absolute_difference_as_percent_of_the_mean_size": null, "mean_absolute_difference_in_changes_between_members_as_percent_of_their_mean_size": null}}}]}